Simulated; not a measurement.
{"formula": "Pd8Sb2S", "space_group": "C2/m", "property": "Bader charges", "method": {"name": "r²SCAN, with Bader's analysis of the density", "program": "our DFT code", "known_error": "In our tests on over 100 crystals, our DFT code's and VASP's mean charges of an element differed by 0.01 e in the median, and by about 0.3 e at most, in perchlorates, where our DFT code's match a calculation with all the electrons."}, "notes": ["Sites are numbered by element in the order of the structure's list, and are given only where an element's atoms differ by 0.05 e or more.", "A Bader charge is not an oxidation state: in a salt it's usually smaller, and in an alloy it also counts how the atoms share the space.", "Our own script averages the atoms' charges, and gives any maximum of the density on a bond between two like atoms of a non-metal or metalloid to those atoms.", "Electrons between the atoms, as in an electride, count as an atom's unless the density has a maximum there.", "The values leave out spin–orbit coupling."], "caution": "The crystal's structure or ground state is in some doubt; see the notes after the results.", "structure": {"cell": {"a": 14.618, "b": 4.428, "c": 5.929, "beta": 110.95}, "sites": [["Pd", "4i", 0.1037, 0, 0.4087], ["Pd", "4i", 0.1517, 0, 0.9342], ["Pd", "4i", 0.3022, 0, 0.7404], ["Pd", "4i", 0.4851, 0, 0.2228], ["Sb", "4i", 0.3239, 0, 0.3176], ["S", "2a", 0, 0, 0]], "relaxed_in": "r²SCAN", "starting_structure": "a guess, made by putting other elements into a known structure and scaling its cell"}, "values": {"mean_charges_e": {"Pd": -0.11, "Sb": 0.62, "S": -0.4}, "charges_of_unlike_sites_e": {"Pd1": -0.08, "Pd2": -0.12, "Pd3": -0.19, "Pd4": -0.04}, "mean_basin_volumes_Å3": {"Pd": 16.4, "Sb": 17.1, "S": 14.0}}, "ground_state": {"method": "r²SCAN", "program": "our DFT code", "energy_above_hull_meV_per_atom": 72, "magnetic_order": "none"}, "notes_on_the_results": {"notes": ["The remaining notes are on the crystal's structure and ground state.", "The crystal's relaxation moved far from the starting structure."]}, "run_times": {"this_property": ["Our DFT code, r²SCAN single point with Bader charges (11 atoms, 540 k-points): 20 s on 16 vCPUs (AMD EPYC)."]}}